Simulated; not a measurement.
{"formula": "Cu6TiVSe8", "space_group": "P-4m2", "property": "orbital make-up of the electronic states", "method": {"name": "r²SCAN, with Löwdin's projections of the states", "program": "our DFT code", "known_error": "In our tests on 61 crystals, our DFT code and VASP agreed within 0.05 eV on a centre and 1 point on a share nine times in ten, but another choice of orbitals often changes a share by 10 to 60% of itself, and typically moves a centre by 0.1 eV, or by 0.3 for an early metal's d and 0.7 for a metal's p."}, "notes": ["Our DFT code projects the states on free atoms' orbitals, made orthogonal by Löwdin's method, and our own script averages over energy, so counts and shares are approximate.", "A shell's centre is the mean energy of the middle 80% of its filled states, over all its element's atoms, and its marks are the means around their 10% and 90% points. Its count includes its share of the bonds, so a formally empty shell has one too.", "Energies are from the Fermi level, and states are counted down to −12 eV, or −17 for Ti 3d, V 3d and Se 4p. A shell may have gaps between its marks, so its centre is a mean and needn't be a level. Weight in a distant band can pull a mark far out, and the centre too.", "Densities of states are of both spins, and are converged to about 5%, except beside narrow peaks and in dips. Those at the Fermi level are averaged over about 0.1 eV, so beside a steep edge they take in its tail.", "The rest of the states lies in shells that aren't named, such as most elements' outer s, or in no orbital, as between the atoms. Most metals' empty p shells aren't projected on, so their neighbours' counts and shares take in part of that weight.", "These states are calculated without spin–orbit coupling, which would split Se 4p."], "values": {"filled_shells": {"Cu 3d": {"electrons_per_atom": 9.7, "centre_eV": -2.19, "lower_mark_eV": -3.7, "upper_mark_eV": -0.9}, "Ti 3d": {"electrons_per_atom": 2.9, "centre_eV": -2.02, "lower_mark_eV": -6.3, "upper_mark_eV": -0.3}, "V 3d": {"electrons_per_atom": 3.9, "centre_eV": -2.34, "lower_mark_eV": -5.7, "upper_mark_eV": -0.6}, "Se 4p": {"electrons_per_atom": 4.6, "centre_eV": -3.04, "lower_mark_eV": -4.9, "upper_mark_eV": -0.6}}, "states_at_the_fermi_level_per_eV_per_atom": 0.57, "mean_states_per_eV_per_atom_in_ranges_from_the_fermi_level": {"−1.5 to 0 eV": 1.07, "−0.3 to 0 eV": 1.22, "0 to 0.3 eV": 0.22, "0 to 1.5 eV": 0.099}, "shares_at_the_fermi_level_percent": {"Se 4p": 50, "Cu 3d": 38, "Ti 3d": 5, "V 3d": 4, "the rest": 4}, "states_at_the_fermi_level_per_eV_per_atom_of_its_element": {"Cu 3d": 0.58, "Ti 3d": 0.47, "V 3d": 0.33, "Se 4p": 0.57}}, "structure": {"cell": {"a": 7.947, "c": 5.616}, "sites": [["Cu", "1a", 0, 0, 0], ["Cu", "1b", 0.5, 0.5, 0], ["Cu", "4i", 0.2489, 0.2489, 0.5], ["Ti", "1c", 0.5, 0.5, 0.5], ["V", "1d", 0, 0, 0.5], ["Se", "4j", 0.2399, 0, 0.2598], ["Se", "4k", 0.2522, 0.5, 0.2527]], "relaxed_in": "r²SCAN", "starting_structure": "a guess, made by putting other elements into another crystal's structure, and relaxing or resizing it with learned potentials"}, "ground_state": {"method": "r²SCAN", "program": "our DFT code", "energy_above_hull_meV_per_atom": 0, "magnetic_order": "none"}, "notes_on_the_results": {"notes": ["Within 1.5 eV of the Fermi level the density of states, per eV and atom and averaged over about 0.1 eV, is highest (2.04) at −1.25 eV. It stays above half of that from −2.38 to −1.02 eV, which reaches beyond those 1.5 eV. Unaveraged, it is under 0.002, as in a gap or a very light band, from about +0.28 to +1.28 eV.", "The remaining notes are on the crystal's structure and ground state.", "The ground state's Fermi level lies about 0.3 eV below a gap of about 1.0 eV, with 1 hole between them for every 16 atoms."]}, "run_times": {"this_property": ["Our DFT code, r²SCAN single point with density of states (16 atoms, 175 k-points, 972-point k-mesh for the density of states): 73 s on 16 vCPUs (AMD EPYC)."]}}